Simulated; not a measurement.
{"formula": "Gd2WO6", "space_group": "P2/c", "property": "orbital make-up of the electronic states", "method": {"name": "r²SCAN, with Löwdin's projections of the states", "program": "our DFT code", "known_error": "In our tests on 61 crystals, our DFT code and VASP agreed within 0.05 eV on a centre and 1 point on a share nine times in ten, but another choice of orbitals often changes a share by 10 to 60% of itself, and typically moves a centre by 0.1 eV, or by 0.3 for an early metal's d and 0.7 for a metal's p."}, "notes": ["Our DFT code projects the states on free atoms' orbitals, made orthogonal by Löwdin's method, and our own script averages over energy, so counts and shares are approximate.", "A shell's centre is the mean energy of the middle 80% of its filled states, over all its element's atoms, and its marks are the means around their 10% and 90% points. Its count includes its share of the bonds, so a formally empty shell has one too.", "What a shell has below the lowest energy that is counted, as in the 2s bands of N, O and F, is left out, so its count can be short.", "r²SCAN puts Gd's filled 4f states about 3 eV too high, and its empty ones too low.", "Energies are from the valence-band top, and states are counted down to −12 eV. A shell may have gaps between its marks, so its centre is a mean and needn't be a level. Weight in a distant band can pull a mark far out, and the centre too.", "The shares of the highest filled and the lowest empty state are means over any states that are degenerate with them. Those within 0.3 eV can differ, since a flatter band nearby can outweigh that state.", "The rest of the states lies in shells that aren't named, such as most elements' outer s, or in no orbital, as between the atoms. Most metals' empty p shells aren't projected on, so their neighbours' counts and shares take in part of that weight.", "The d shell of Gd is wide enough to take in part of the neighbours' states, so its weight in the filled states can be too high.", "These states are calculated without spin–orbit coupling, which would split Gd 4f and W 5d.", "The remaining notes are on the crystal's structure and ground state.", "In a wide-gap oxide of Ti, V, Nb, Ta, Mo or W, the gap in r²SCAN is typically 0 to 15% below the measured edge of absorption, by our tests.", "r²SCAN can choose the wrong magnetic order, or give one to a crystal that really has none."], "caution": "The crystal's structure or ground state is in some doubt; see the notes after the results.", "values": {"filled_shells": {"Gd 5d": {"electrons_per_atom": 1.1, "centre_eV": -2.8, "lower_mark_eV": -4.7, "upper_mark_eV": -0.9}, "Gd 4f": {"electrons_per_atom": 7.1, "centre_eV": -2.07, "lower_mark_eV": -2.6, "upper_mark_eV": -1.4}, "W 5d": {"electrons_per_atom": 3.0, "centre_eV": -4.28, "lower_mark_eV": -4.8, "upper_mark_eV": -2.7}, "O 2p": {"electrons_per_atom": 4.8, "centre_eV": -2.19, "lower_mark_eV": -4.5, "upper_mark_eV": -0.5}}, "shares_within_0.3_eV_of_the_valence_band_top_percent": {"O 2p": 87, "Gd 4f": 9, "Gd 5d": 2, "the rest": 2}, "shares_within_0.3_eV_of_the_conduction_band_bottom_percent": {"W 5d": 60, "O 2p": 23, "Gd 5d": 9, "Gd 4f": 3, "the rest": 5}, "shares_of_the_highest_filled_state_percent": {"O 2p": 82, "Gd 4f": 13, "Gd 5d": 3, "the rest": 2}, "shares_of_the_lowest_empty_state_percent": {"W 5d": 60, "O 2p": 18, "Gd 5d": 14, "Gd 4f": 3, "the rest": 5}}, "structure": {"cell": {"a": 7.702, "b": 5.405, "c": 11.492, "beta": 104.12}, "sites": [["Gd", "2e", 0, 0.1825, 0.25], ["Gd", "2f", 0.5, 0.2363, 0.25], ["Gd", "4g", 0.2991, 0.3085, 0.9229], ["W", "4g", 0.2208, 0.248, 0.6128], ["O", "4g", 0.0069, 0.1414, 0.889], ["O", "4g", 0.1362, 0.3483, 0.4544], ["O", "4g", 0.2092, 0.4909, 0.2266], ["O", "4g", 0.2826, 0.0378, 0.7691], ["O", "4g", 0.3527, 0.0142, 0.0703], ["O", "4g", 0.4354, 0.4624, 0.6038]], "relaxed_in": "r²SCAN", "starting_structure": "a guess, made by putting other elements into another crystal's structure, and relaxing or resizing it with learned potentials"}, "ground_state": {"method": "r²SCAN", "program": "our DFT code", "energy_above_hull_meV_per_atom": 0, "magnetic_order": "antiferromagnetic", "kind_of_order_is_decided_in_this_method": false}, "notes_on_the_results": {"notes": ["The remaining notes are on the crystal's structure and ground state.", "The magnetic order is undecided, since the lowest states are too close to rank with confidence."]}, "run_times": {"this_property": ["Our DFT code, r²SCAN single point with density of states (36 atoms, 60 k-points, 400-point k-mesh for the density of states, spin-polarised): 12 min on 16 vCPUs (AMD EPYC)."]}}